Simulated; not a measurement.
{"material": "amorphous Si₆₇Ta₂₄Y₉ oxynitride with 18% N", "family": "silicate, aluminate and oxynitride glasses", "design": {"Al": 0, "Mg": 0, "Sr": 0, "La": 0, "Y": 9, "Sc": 0, "Ta": 24, "Ti": 0, "nitrogen": 18}, "nominal_atomic_percent": {"Si": 23.07, "Ta": 8.27, "Y": 3.1, "O": 53.76, "N": 11.8}, "method": "One small cell of this glass, which a learned potential quenched from the melt. r²SCAN in the DFT code relaxed the atoms without spin, in a cell whose volume the potential had set, and HSE06 was run on the result. A gap lies between a cell's highest filled and lowest empty levels at Γ, so tail and defect states count. The formation energy is from the elements' crystals and O₂ and N₂ molecules, with no correction. The quench is many orders of magnitude faster than any real melt's, and the glass has no hydrogen or pores, so a deposited film may be denser or lighter. This composition may crystallise, unmix or lose nitrogen when it is really melted.", "check_against_measurements": "None of these values has been checked against measurements.", "atoms_in_the_cell": {"N": 9, "O": 43, "Si": 18, "Ta": 7, "Y": 2}, "shows_crystalline_order": false, "formation_energy_ev_per_atom": -2.588, "r2scan_gap_ev": 2.603, "hse06_gap_ev": 3.478, "relaxation": {"converged": true, "steps": 10, "energy_change_ev": -0.258, "largest_force_left_ev_per_angstrom": 0.039}, "structure_from_the_learned_potential": {"cubic_cell_side_angstrom": 10.448, "positions_angstrom": {"N": [[7.587, 7.19, 8.805], [0.166, 9.781, 4.59], [1.855, 8.898, 6.971], [5.014, 3.398, 2.382], [0.941, 3.568, 7.847], [0.29, 0.838, 1.922], [2.565, 9.209, 2.218], [9.139, 6.73, 4.007], [5.177, 7.683, 3.662]], "O": [[9.865, 8.48, 2.037], [4.99, 8.684, 1.322], [6.607, 3.092, 5.43], [9.539, 4.27, 9.861], [1.358, 5.473, 9.717], [8.166, 9.5, 3.733], [3.477, 4.81, 0.648], [2.113, 2.776, 3.191], [3.275, 7.157, 5.432], [3.042, 7.686, 10.106], [8.679, 9.119, 6.328], [0.376, 0.765, 7.639], [5.244, 0.441, 2.866], [8.657, 1.243, 5.428], [1.217, 2.969, 0.05], [2.914, 5.527, 7.703], [2.293, 4.334, 5.496], [5.036, 0.918, 7.096], [5.369, 5.441, 5.314], [3.18, 0.943, 0.936], [4.146, 2.082, 4.919], [3.636, 5.536, 3.282], [8.104, 2.544, 0.742], [7.461, 1.951, 3.366], [8.757, 3.991, 4.518], [0.45, 5.872, 6.601], [4.604, 8.742, 7.126], [8.32, 9.806, 10.26], [4.654, 3.497, 7.048], [5.12, 6.008, 9.118], [2.623, 1.714, 7.026], [0.643, 2.439, 5.407], [10.202, 8.741, 8.356], [7.395, 7.774, 2.011], [0.47, 4.625, 3.573], [8.783, 4.832, 1.955], [6.846, 4.896, 7.495], [6.827, 9.931, 7.954], [3.523, 9.7, 4.949], [4.619, 10.073, 9.409], [5.552, 5.989, 1.59], [1.781, 9.989, 9.571], [7.133, 4.833, 10.191]], "Si": [[8.05, 2.587, 4.753], [1.645, 4.88, 6.921], [1.05, 2.096, 6.981], [6.733, 5.768, 8.92], [1.035, 9.757, 8.13], [8.627, 7.986, 3.04], [8.354, 4.105, 0.513], [9.361, 5.138, 3.471], [8.997, 10.107, 5.085], [5.835, 7.471, 2.069], [4.412, 4.883, 1.973], [3.27, 8.628, 6.198], [5.246, 10.008, 7.909], [4.348, 6.399, 4.471], [0.61, 4.082, 9.447], [5.873, 4.319, 6.372], [4.089, 2.067, 6.537], [1.356, 3.559, 4.417]], "Ta": [[5.489, 2.176, 3.594], [0.717, 9.616, 2.784], [3.298, 9.522, 0.192], [1.765, 1.977, 1.511], [4.209, 9.358, 3.243], [3.27, 5.924, 9.538], [8.258, 8.871, 8.626]], "Y": [[0.01, 7.794, 6.06], [8.376, 0.655, 1.487]]}}, "structure_relaxed_by_dft": {"cubic_cell_side_angstrom": 10.448, "positions_angstrom": {"N": [[7.61, 7.173, 8.803], [0.134, 9.7, 4.577], [1.832, 8.861, 6.96], [5.093, 3.459, 2.35], [1.008, 3.56, 7.859], [0.244, 0.863, 1.964], [2.541, 9.205, 2.252], [9.149, 6.719, 3.983], [5.144, 7.699, 3.641]], "O": [[9.82, 8.535, 2.034], [4.999, 8.786, 1.334], [6.6, 3.097, 5.381], [9.513, 4.336, 9.767], [1.391, 5.466, 9.708], [8.12, 9.473, 3.756], [3.425, 4.772, 0.665], [2.138, 2.791, 3.183], [3.269, 7.144, 5.437], [3.094, 7.716, 10.12], [8.652, 9.146, 6.361], [0.408, 0.768, 7.653], [5.157, 0.501, 2.854], [8.651, 1.23, 5.388], [1.106, 2.986, 0.084], [2.956, 5.566, 7.72], [2.343, 4.312, 5.528], [5.067, 0.853, 6.973], [5.359, 5.437, 5.347], [3.106, 0.995, 0.903], [4.131, 2.176, 4.906], [3.653, 5.524, 3.299], [8.199, 2.532, 0.68], [7.432, 1.956, 3.321], [8.781, 3.954, 4.484], [0.486, 5.845, 6.604], [4.595, 8.695, 7.183], [8.305, 9.743, 10.295], [4.71, 3.45, 7.086], [5.13, 5.966, 9.144], [2.672, 1.664, 7.045], [0.705, 2.414, 5.414], [10.198, 8.735, 8.366], [7.381, 7.751, 1.995], [0.508, 4.638, 3.621], [8.859, 4.796, 1.931], [6.874, 4.873, 7.506], [6.811, 9.935, 8.048], [3.567, 9.667, 5.005], [4.55, 10.141, 9.366], [5.455, 6.074, 1.51], [1.778, 9.942, 9.568], [7.13, 4.818, 10.228]], "Si": [[8.049, 2.57, 4.702], [1.697, 4.895, 6.936], [1.108, 2.087, 6.997], [6.746, 5.742, 8.94], [1.018, 9.729, 8.119], [8.601, 7.98, 3.038], [8.403, 4.109, 0.488], [9.392, 5.125, 3.46], [8.969, 10.08, 5.089], [5.8, 7.531, 2.047], [4.393, 4.919, 1.955], [3.272, 8.587, 6.243], [5.251, 9.998, 7.895], [4.358, 6.399, 4.485], [0.598, 4.101, 9.43], [5.889, 4.308, 6.385], [4.118, 2.051, 6.52], [1.399, 3.559, 4.439]], "Ta": [[5.479, 2.23, 3.581], [0.689, 9.628, 2.794], [3.295, 9.554, 0.177], [1.701, 2.011, 1.518], [4.169, 9.391, 3.274], [3.278, 5.944, 9.567], [8.256, 8.873, 8.646]], "Y": [[10.398, 7.741, 6.07], [8.349, 0.646, 1.452]]}}, "run_times": ["a learned potential's quench at 7 K/ps in LAMMPS, 4 melts to a run, 4 runs (398 to 403 atoms): 2,854 to 4,070 s each on 4 vCPUs (AMD EPYC, Intel Xeon).", "a learned potential's quench of 6 small cells in LAMMPS (78 atoms): 203 s on 4 vCPUs (AMD EPYC).", "r²SCAN relaxation, 6 runs (78 to 81 atoms): 22 to 74 s each on 16 vCPUs (AMD EPYC, Intel Xeon).", "r²SCAN single point, 6 runs (78 to 81 atoms): 8 to 14 s each on 16 vCPUs (AMD EPYC, Intel Xeon).", "HSE06 single point, 6 runs (78 to 81 atoms): 14 to 33 s each on 16 vCPUs (AMD EPYC, Intel Xeon)."]}